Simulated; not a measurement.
{"formula": "SrLaPd4Si4", "space_group": "P4/mmm", "property": "Bader charges", "method": {"name": "r²SCAN, with Bader's analysis of the density", "program": "our DFT code", "known_error": "In our tests on over 100 crystals, our DFT code's and VASP's mean charges of an element differed by 0.01 e in the median, and by about 0.3 e at most, in perchlorates, where our DFT code's match a calculation with all the electrons."}, "notes": ["Sites are numbered by element in the order of the structure's list, and are given only where an element's atoms differ by 0.05 e or more.", "A Bader charge is not an oxidation state: in a salt it's usually smaller, and in an alloy it also counts how the atoms share the space.", "Our own script averages the atoms' charges, and gives any maximum of the density on a bond between two like atoms of a non-metal or metalloid to those atoms.", "Electrons between the atoms, as in an electride, count as an atom's unless the density has a maximum there."], "values": {"mean_charges_e": {"Sr": 1.39, "La": 1.59, "Pd": -0.75, "Si": 0.01}, "charges_of_unlike_sites_e": {"Si1": -0.04, "Si2": 0.06}, "mean_basin_volumes_Å3": {"Sr": 17.1, "La": 20.6, "Pd": 19.7, "Si": 16.8}}, "structure": {"cell": {"a": 4.304, "c": 9.927}, "sites": [["Sr", "1a", 0, 0, 0], ["La", "1d", 0.5, 0.5, 0.5], ["Pd", "4i", 0, 0.5, 0.2501], ["Si", "2g", 0, 0, 0.3777], ["Si", "2h", 0.5, 0.5, 0.1266]], "relaxed_in": "r²SCAN", "starting_structure": "a guess, made by putting other elements into another crystal's structure, and relaxing or resizing it with learned potentials"}, "ground_state": {"method": "r²SCAN", "program": "our DFT code", "energy_above_hull_meV_per_atom": 3, "magnetic_order": "none"}, "run_times": {"this_property": ["Our DFT code, r²SCAN single point with Bader charges (10 atoms, 486 k-points): 23 s on 4 vCPUs (AMD EPYC)."]}}